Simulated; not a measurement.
{"material": "Cmcm InI(111) on R-3m NaInSe₂(10-14)", "family": "junctions of semiconductors and insulators", "design": {"substrate": "NaInSe2", "film": "InI", "fit": 1}, "method": "One abrupt interface between two stoichiometric slabs in vacuum, at 0 K, with the film strained to the substrate. Indices are on the axes of each space group's standard setting. Each crystal was relaxed beforehand in r²SCAN+rVV10 in VASP. The learned potential PET-MAD ranked its faces and endings, and with D3 chose the arrangement, and but for magnetic metals and some other magnets set the film's thinning and inner displacements and each slab's far face, which DFT holds as they are. r²SCAN+rVV10 in our DFT code (PAW, 480 eV, dipole correction) relaxed up to 6 Å on each side of the interface, and the same atoms of each slab alone, for up to three pairs of endings. The values are those of the pair with the highest work of separation less the cost of its two cuts, which is the potential's less what the bare slabs gain in DFT. Band edges are those of the unstrained bulk crystals in HSE06, plus any spin–orbit shift from r²SCAN in VASP, lined up by the atoms' potentials in each slab's middle, and followed to the interface along any field there.", "check_against_measurements": {"summary": "The valence offsets were compared with published measurements on 103 pairs, whatever face was measured, and the conduction offsets on 40, many of them derived from measured gaps. They were 0.91 and 0.93 eV off (root mean square). Half of the valence offsets were within 0.38 eV, but 19 missed by over 1 eV, and the worst by 3.9 eV. Sorted afterwards, those with a face that is said to be made neutral by a partly filled plane, or with a warning of a field, did no better than predicting no change, and those with a gap of over 6 eV were about 1.2 eV off. The work and the dipole are unchecked. About a fifth of the library was added after this comparison: most of its magnets, ordered alloys and semimetals, every crystal of over 24 atoms, and those with Pr, Nd or a noble gas.", "properties": {"valence offset": {"bar": "missed, with a mean error in a change of 0.92 eV, against a bar of 0.35 and 1.76 for predicting no change", "least_change_taken_as_resolved": "0.95 eV"}, "conduction offset": {"bar": "missed, with a mean error in a change of 0.70 eV, against a bar of 0.35 and 1.42 for predicting no change", "least_change_taken_as_resolved": "0.95 eV"}}}, "known_limit": "Our DFT code often warns that a k-mesh, which is shifted off Γ, lacks the crystal's symmetry. For 107 bulk crystals with that warning, the HSE06 gaps were within 0.1 eV of VASP's. Its effect on the slabs is untested.", "warnings": ["Nothing tests how far the two crystals would react in time, or whether this interface could be grown. Other faces, endings or oxygen contents can give very different values."], "substrate": {"formula": "NaInSe2", "space_group": "R-3m", "lattice_lengths_A": [3.979, 3.979, 20.692], "face": "(10-14)", "cells_in_the_ending": 1, "outer_planes_before_relaxing": "NaInSe₂, NaInSe₂ at 3.0 Å", "on_the_relaxed_bare_face": "each element's outermost atom lies at a depth of 0.0 Å for Se, 0.2 Å for Na and 0.5 Å for In", "hse06_gap_eV": 1.78, "r2scan_rvv10_gap_without_spin_orbit_coupling_eV": 1.46, "spin_orbit_coupling_included": true, "bare_ionisation_energy_eV": 5.6, "bare_electron_affinity_eV": 3.82}, "film": {"formula": "InI", "space_group": "Cmcm", "lattice_lengths_A": [4.852, 12.628, 4.711], "face": "(111)", "cells_in_the_ending": 1, "outer_planes_before_relaxing": "InI, InI at 0.9 Å", "on_the_relaxed_bare_face": "each element's outermost atom lies at a depth of 0.0 Å for In and 0.0 Å for I", "note": "The lattice lengths are the unstrained crystal's, and the bare levels the strained film's.", "hse06_gap_eV": 1.42, "r2scan_rvv10_gap_without_spin_orbit_coupling_eV": 1.26, "spin_orbit_coupling_included": true, "bare_ionisation_energy_eV": 4.93, "bare_electron_affinity_eV": 3.51}, "fit": "3 cells of InI(111) on 4 of NaInSe₂(10-14), with [11-2] along [1-210], in 131.9 Å² and 212 atoms; the film is strained by +3.0% and −3.5% in the plane and +0.4% along its normal", "values": {"valence_offset_eV": 0.78, "conduction_offset_eV": 0.42, "work_of_separation_J_per_m2": 0.36, "shortest_distance_across_A": 3.04, "interface_dipole_eV": 0.11, "alignment": "staggered (type II), with the lower conduction edge in NaInSe₂ and the higher valence edge in InI"}, "standard_errors": {}, "definitions": {"valence_offset_eV": "The film's valence edge less the substrate's.", "conduction_offset_eV": "The film's conduction edge less the substrate's.", "work_of_separation_J_per_m2": "The energy to part the interface into two relaxed slabs, with the film still strained.", "shortest_distance_across_A": "The shortest distance between an atom of the substrate and one of the film.", "interface_dipole_eV": "How far joining raises the film's levels against the substrate's, from where a common vacuum level puts them."}, "search": ["the learned potential PET-MAD, with D3's dispersion, relaxed 32 placings, and has a work of separation of 0.36 J/m² for this one", "NaInSe₂ ends, before relaxing and in one cell of its face, in NaInSe₂, NaInSe₂ at 3.0 Å", "InI ends, before relaxing and in one cell of its face, in InI, InI at 0.9 Å"], "other_endings": [], "bonding": "shortest distance across 3.04 Å (In–Se, the film's atom first); contacts within 1.17 times their covalent radii and 0.7 Å of both atoms' shortest: In–Se 0.8 per nm² at 3.04 Å, I–Na 2.3 per nm² at 3.20–3.28 Å, I–In 0.8 per nm² at 3.22 Å, In–Na 0.8 per nm² at 3.52 Å", "structure": {"cell_A": [[-7.959, 0.0, 0.0], [-3.979, -16.576, 0.0], [0.0, 0.0, 57.6]], "symbols": "Se Na In Se Se Na In Se Se Na In Se Se Na In Se Se Na In Se Se Na In Se Se Na In Se Se Na In Se Se Na In Se Se Na In Se Se Na In Se Se Na In Se Se Na In Se Se Na In Se Se Na In Se Se Na In Se Se Na In Se Se Na In Se Se Na In Se Se Na In Se Se Na In Se Se Na In Se Se Na In Se Se Na In Se Se Na In Se Se Na In Se Se Na In Se Se Na In Se Se Na In Se Se Na In Se Se Na In Se Se Na In Se In I I In In I I In In I I In In I I In In I I In In I I In In I I In In I I In In I I In In I I In In I I In In I I In In I I In In I I In In I I In In I I In In I I In In I I In In I I In In I I In In I I In", "substrate_atoms": 128, "positions_from_the_learned_potential_A": [[-7.95, -2.87, 6.94], [-5.96, -5.15, 7.15], [-5.96, -1.13, 7.44], [-3.98, -7.46, 7.27], [-5.97, -0.98, 10.09], [-7.96, -3.21, 9.97], [-7.96, -7.32, 10.03], [-5.97, -5.42, 10.14], [-7.96, -7.33, 12.82], [-5.97, -1.27, 12.92], [-5.97, -5.41, 12.92], [-3.98, -3.49, 13.02], [-5.97, -5.42, 15.69], [-7.96, -7.64, 15.79], [-7.96, -3.5, 15.79], [-5.97, -1.58, 15.89], [-7.96, -3.51, 18.56], [-5.97, -5.73, 18.65], [-5.97, -1.59, 18.65], [-3.98, -7.95, 18.75], [-5.97, -1.6, 21.42], [-7.96, -3.82, 21.52], [-7.96, -7.97, 21.52], [-5.97, -6.04, 21.62], [-7.96, -7.96, 24.34], [-5.97, -1.89, 24.41], [-5.98, -6.05, 24.36], [-3.98, -4.11, 24.32], [-6.01, -5.9, 27.1], [-7.92, -8.16, 27.43], [-8.01, -3.96, 26.9], [-5.96, -2.28, 27.48], [-3.97, -2.87, 6.94], [-1.98, -5.15, 7.15], [-1.98, -1.13, 7.44], [-7.96, -7.46, 7.27], [-1.99, -0.98, 10.09], [-3.98, -3.21, 9.97], [-3.98, -7.32, 10.03], [-1.99, -5.42, 10.14], [-3.98, -7.33, 12.82], [-1.99, -1.27, 12.92], [-1.99, -5.41, 12.92], [-7.96, -3.49, 13.02], [-1.99, -5.42, 15.69], [-3.98, -7.64, 15.79], [-3.98, -3.5, 15.79], [-1.99, -1.58, 15.89], [-3.98, -3.51, 18.56], [-1.99, -5.73, 18.65], [-1.99, -1.59, 18.65], [-7.96, -7.95, 18.75], [-1.99, -1.6, 21.42], [-3.98, -3.82, 21.52], [-3.98, -7.97, 21.52], [-1.99, -6.04, 21.62], [-3.98, -7.96, 24.33], [-2.0, -1.87, 24.43], [-1.99, -6.07, 24.38], [-7.98, -4.08, 24.29], [-1.98, -5.91, 27.16], [-4.01, -8.13, 27.33], [-3.96, -4.0, 26.94], [-2.02, -2.23, 27.44], [-7.95, -11.16, 6.94], [-5.96, -13.44, 7.15], [-5.96, -9.42, 7.44], [-3.98, -15.75, 7.27], [-5.97, -9.27, 10.09], [-7.96, -11.5, 9.97], [-7.96, -15.61, 10.03], [-5.97, -13.71, 10.14], [-7.96, -15.62, 12.82], [-5.97, -9.55, 12.92], [-5.97, -13.7, 12.92], [-3.98, -11.77, 13.02], [-5.97, -13.71, 15.69], [-7.96, -15.93, 15.79], [-7.96, -11.79, 15.79], [-5.97, -9.86, 15.89], [-7.96, -11.8, 18.56], [-5.97, -14.02, 18.65], [-5.97, -9.88, 18.65], [-3.98, -16.24, 18.75], [-5.97, -9.89, 21.42], [-7.96, -12.11, 21.52], [-7.96, -16.25, 21.52], [-5.97, -14.33, 21.62], [-7.97, -16.23, 24.33], [-5.96, -10.15, 24.47], [-5.97, -14.35, 24.38], [-3.98, -12.39, 24.42], [-5.96, -14.26, 27.22], [-4.0, -0.02, 27.25], [-7.93, -12.32, 27.19], [-5.86, -10.54, 27.68], [-3.97, -11.16, 6.94], [-9.94, -13.44, 7.15], [-9.94, -9.42, 7.44], [-7.96, -15.75, 7.27], [-9.95, -9.27, 10.09], [-3.98, -11.5, 9.97], [-3.98, -15.61, 10.03], [-9.95, -13.71, 10.14], [-3.98, -15.62, 12.82], [-9.95, -9.55, 12.92], [-9.95, -13.7, 12.92], [-7.96, -11.77, 13.02], [-9.95, -13.71, 15.69], [-3.98, -15.93, 15.79], [-3.98, -11.79, 15.79], [-9.95, -9.86, 15.89], [-3.98, -11.8, 18.56], [-9.95, -14.02, 18.65], [-9.95, -9.88, 18.65], [-7.96, -16.24, 18.75], [-9.95, -9.89, 21.42], [-3.98, -12.11, 21.52], [-3.98, -16.25, 21.52], [-9.95, -14.33, 21.62], [-3.98, -16.23, 24.35], [-9.94, -10.15, 24.39], [-9.94, -14.33, 24.41], [-7.92, -12.39, 24.48], [-9.95, -14.23, 27.24], [-11.93, -16.57, 27.35], [-3.95, -12.34, 27.08], [-9.92, -10.45, 27.35], [-9.08, -14.35, 50.66], [-3.45, -12.06, 50.61], [-11.42, -16.43, 49.9], [-5.84, -13.85, 49.64], [-6.47, -16.57, 47.65], [-0.94, -3.1, 47.39], [-4.88, -12.95, 46.68], [-11.35, -16.09, 46.52], [-7.96, -1.98, 44.25], [-6.41, -16.12, 44.06], [-10.35, -14.95, 43.39], [-4.82, -12.51, 43.2], [-5.36, -15.17, 40.97], [-7.79, -1.67, 40.78], [-3.77, -11.56, 40.11], [-10.18, -14.65, 39.92], [-6.74, -0.72, 37.69], [-5.19, -14.86, 37.51], [-1.17, -2.64, 36.83], [-3.6, -11.25, 36.64], [-4.27, -13.68, 34.32], [-6.65, -0.32, 34.31], [-6.62, -15.7, 33.62], [-1.06, -2.3, 33.36], [-9.57, -15.84, 31.37], [-4.15, -13.34, 30.89], [-8.08, -0.95, 30.48], [-6.49, -15.32, 30.22], [-5.1, -8.83, 50.66], [-7.43, -6.53, 50.61], [-7.44, -10.91, 49.9], [-9.82, -8.32, 49.64], [-10.45, -11.04, 47.65], [-8.9, -14.15, 47.39], [-8.86, -7.42, 46.68], [-7.37, -10.56, 46.52], [-7.96, -13.03, 44.25], [-10.39, -10.59, 44.06], [-6.37, -9.43, 43.39], [-8.8, -6.99, 43.2], [-9.34, -9.64, 40.97], [-7.79, -12.73, 40.78], [-7.75, -6.04, 40.11], [-6.2, -9.12, 39.92], [-6.74, -11.77, 37.69], [-9.17, -9.33, 37.51], [-9.13, -13.69, 36.83], [-7.58, -5.73, 36.64], [-8.17, -8.27, 34.39], [-6.66, -11.37, 34.26], [-2.65, -10.2, 33.67], [-9.06, -13.29, 33.47], [-5.67, -10.31, 30.76], [-8.15, -7.91, 30.67], [-8.16, -12.32, 30.43], [-2.5, -10.07, 30.24], [-1.13, -3.3, 50.66], [-3.45, -1.01, 50.61], [-3.46, -5.38, 49.9], [-5.84, -2.8, 49.64], [-6.47, -5.51, 47.65], [-4.92, -8.63, 47.39], [-4.88, -1.9, 46.68], [-3.39, -5.04, 46.52], [-3.98, -7.51, 44.25], [-6.41, -5.07, 44.06], [-2.39, -3.9, 43.39], [-4.82, -1.46, 43.2], [-5.36, -4.12, 40.97], [-3.81, -7.2, 40.78], [-3.77, -0.51, 40.11], [-2.22, -3.6, 39.92], [-2.76, -6.25, 37.69], [-5.19, -3.81, 37.51], [-5.15, -8.17, 36.83], [-3.6, -0.2, 36.64], [-4.22, -2.75, 34.35], [-2.68, -5.88, 34.17], [-6.64, -4.7, 33.56], [-5.09, -7.89, 33.18], [-1.69, -4.97, 31.1], [-4.08, -2.28, 31.07], [-4.21, -6.72, 30.34], [-6.46, -4.04, 30.07]], "relaxed_positions_A": [[-7.95, -2.87, 6.94], [-5.96, -5.15, 7.15], [-5.96, -1.13, 7.44], [-3.98, -7.46, 7.27], [-5.97, -0.98, 10.09], [-7.96, -3.21, 9.97], [-7.96, -7.32, 10.03], [-5.97, -5.42, 10.14], [-7.96, -7.33, 12.82], [-5.97, -1.27, 12.92], [-5.97, -5.41, 12.92], [-3.98, -3.49, 13.02], [-5.97, -5.42, 15.69], [-7.96, -7.64, 15.79], [-7.96, -3.5, 15.79], [-5.97, -1.58, 15.89], [-7.96, -3.51, 18.56], [-5.97, -5.73, 18.65], [-5.97, -1.59, 18.65], [-3.98, -7.95, 18.75], [-5.97, -1.6, 21.42], [-7.96, -3.82, 21.52], [-7.96, -7.97, 21.52], [-5.97, -6.04, 21.62], [-7.95, -7.97, 24.32], [-5.96, -1.89, 24.44], [-5.97, -6.06, 24.37], [-3.97, -4.12, 24.32], [-6.0, -5.93, 27.09], [-7.93, -8.19, 27.51], [-7.98, -3.98, 26.94], [-5.94, -2.28, 27.43], [-3.97, -2.87, 6.94], [-1.98, -5.15, 7.15], [-1.98, -1.13, 7.44], [-7.96, -7.46, 7.27], [-1.99, -0.98, 10.09], [-3.98, -3.21, 9.97], [-3.98, -7.32, 10.03], [-1.99, -5.42, 10.14], [-3.98, -7.33, 12.82], [-1.99, -1.27, 12.92], [-1.99, -5.41, 12.92], [-7.96, -3.49, 13.02], [-1.99, -5.42, 15.69], [-3.98, -7.64, 15.79], [-3.98, -3.5, 15.79], [-1.99, -1.58, 15.89], [-3.98, -3.51, 18.56], [-1.99, -5.73, 18.65], [-1.99, -1.59, 18.65], [-7.96, -7.95, 18.75], [-1.99, -1.6, 21.42], [-3.98, -3.82, 21.52], [-3.98, -7.97, 21.52], [-1.99, -6.04, 21.62], [-3.98, -7.97, 24.32], [-1.99, -1.88, 24.46], [-1.98, -6.07, 24.4], [-7.97, -4.1, 24.31], [-1.97, -5.94, 27.16], [-3.99, -8.15, 27.41], [-3.96, -4.03, 26.96], [-2.01, -2.27, 27.44], [-7.95, -11.16, 6.94], [-5.96, -13.44, 7.15], [-5.96, -9.42, 7.44], [-3.98, -15.75, 7.27], [-5.97, -9.27, 10.09], [-7.96, -11.5, 9.97], [-7.96, -15.61, 10.03], [-5.97, -13.71, 10.14], [-7.96, -15.62, 12.82], [-5.97, -9.55, 12.92], [-5.97, -13.7, 12.92], [-3.98, -11.77, 13.02], [-5.97, -13.71, 15.69], [-7.96, -15.93, 15.79], [-7.96, -11.79, 15.79], [-5.97, -9.86, 15.89], [-7.96, -11.8, 18.56], [-5.97, -14.02, 18.65], [-5.97, -9.88, 18.65], [-3.98, -16.24, 18.75], [-5.97, -9.89, 21.42], [-7.96, -12.11, 21.52], [-7.96, -16.25, 21.52], [-5.97, -14.33, 21.62], [-7.96, -16.25, 24.32], [-5.96, -10.16, 24.52], [-5.96, -14.35, 24.4], [-3.97, -12.4, 24.42], [-5.94, -14.28, 27.2], [-3.99, -0.02, 27.34], [-7.93, -12.34, 27.2], [-5.88, -10.55, 27.63], [-3.97, -11.16, 6.94], [-9.94, -13.44, 7.15], [-9.94, -9.42, 7.44], [-7.96, -15.75, 7.27], [-9.95, -9.27, 10.09], [-3.98, -11.5, 9.97], [-3.98, -15.61, 10.03], [-9.95, -13.71, 10.14], [-3.98, -15.62, 12.82], [-9.95, -9.55, 12.92], [-9.95, -13.7, 12.92], [-7.96, -11.77, 13.02], [-9.95, -13.71, 15.69], [-3.98, -15.93, 15.79], [-3.98, -11.79, 15.79], [-9.95, -9.86, 15.89], [-3.98, -11.8, 18.56], [-9.95, -14.02, 18.65], [-9.95, -9.88, 18.65], [-7.96, -16.24, 18.75], [-9.95, -9.89, 21.42], [-3.98, -12.11, 21.52], [-3.98, -16.25, 21.52], [-9.95, -14.33, 21.62], [-3.97, -16.24, 24.33], [-9.94, -10.17, 24.41], [-9.93, -14.34, 24.44], [-7.92, -12.4, 24.47], [-9.94, -14.26, 27.22], [-11.91, -16.59, 27.43], [-3.94, -12.36, 27.09], [-9.92, -10.5, 27.35], [-9.16, -14.24, 50.7], [-3.52, -11.95, 50.65], [-11.49, -16.32, 49.95], [-5.91, -13.74, 49.68], [-6.54, -16.45, 47.69], [-1.02, -2.99, 47.43], [-4.95, -12.84, 46.72], [-11.42, -15.98, 46.56], [-8.03, -1.87, 44.29], [-6.48, -16.01, 44.11], [-10.42, -14.84, 43.43], [-4.9, -12.4, 43.24], [-5.43, -15.06, 41.01], [-7.86, -1.56, 40.83], [-3.84, -11.45, 40.15], [-10.25, -14.54, 39.96], [-6.81, -0.61, 37.73], [-5.26, -14.75, 37.55], [-1.24, -2.53, 36.87], [-3.67, -11.14, 36.68], [-4.31, -13.67, 34.41], [-6.68, -0.27, 34.32], [-6.65, -15.67, 33.58], [-1.11, -2.27, 33.47], [-9.66, -15.83, 31.39], [-4.14, -13.38, 30.83], [-8.08, -1.02, 30.5], [-6.49, -15.38, 30.3], [-5.18, -8.72, 50.7], [-7.5, -6.42, 50.65], [-7.51, -10.8, 49.95], [-9.89, -8.21, 49.68], [-10.52, -10.93, 47.69], [-8.98, -14.04, 47.43], [-8.93, -7.31, 46.72], [-7.44, -10.45, 46.56], [-8.03, -12.92, 44.29], [-10.46, -10.48, 44.11], [-6.44, -9.32, 43.43], [-8.87, -6.88, 43.24], [-9.41, -9.53, 41.01], [-7.86, -12.61, 40.83], [-7.82, -5.93, 40.15], [-6.27, -9.01, 39.96], [-6.81, -11.66, 37.73], [-9.24, -9.22, 37.55], [-9.2, -13.58, 36.87], [-7.65, -5.62, 36.68], [-8.22, -8.26, 34.47], [-6.68, -11.34, 34.25], [-2.67, -10.18, 33.69], [-9.08, -13.26, 33.56], [-5.71, -10.32, 30.77], [-8.16, -7.94, 30.7], [-8.15, -12.38, 30.41], [-2.51, -10.12, 30.32], [-1.2, -3.19, 50.7], [-3.52, -0.9, 50.65], [-3.53, -5.27, 49.95], [-5.91, -2.69, 49.68], [-6.54, -5.4, 47.69], [-5.0, -8.52, 47.43], [-4.95, -1.79, 46.72], [-3.46, -4.93, 46.56], [-4.05, -7.4, 44.29], [-6.48, -4.96, 44.11], [-2.47, -3.79, 43.43], [-4.9, -1.35, 43.24], [-5.43, -4.0, 41.01], [-3.88, -7.09, 40.83], [-3.84, -0.4, 40.15], [-2.3, -3.49, 39.96], [-2.83, -6.14, 37.73], [-5.26, -3.7, 37.55], [-5.22, -8.06, 36.87], [-3.67, -0.09, 36.68], [-4.27, -2.75, 34.4], [-2.71, -5.82, 34.18], [-6.68, -4.67, 33.55], [-5.11, -7.84, 33.32], [-1.75, -4.94, 31.11], [-4.1, -2.36, 31.08], [-4.2, -6.75, 30.37], [-6.49, -4.15, 30.2]], "largest_force_eV_per_A": 0.052}, "run_times": ["structure search with the learned potential PET-MAD and D3 (212 atoms): 329 s on 16 vCPUs (AMD EPYC).", "r²SCAN+rVV10 potentials and edges of a bulk crystal in our DFT code, 2 runs (4 atoms): 4 to 10 s each on 16 vCPUs (AMD EPYC).", "HSE06 band edges of a bulk crystal in our DFT code, 2 runs (4 atoms): 7 to 8 s each on 16 vCPUs (AMD EPYC).", "r²SCAN+rVV10 relaxation of a slab in our DFT code, 3 runs (84 to 212 atoms): 99 to 1,644 s each on 16 vCPUs (Intel Xeon).", "r²SCAN+rVV10 single point of a slab in our DFT code (212 atoms): 390 s on 60 vCPUs (Intel Xeon).", "r²SCAN+rVV10 single point of a slab in our DFT code, 2 runs (84 to 128 atoms): 175 to 235 s each on 16 vCPUs (Intel Xeon)."]}